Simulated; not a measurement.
{"title": "Electromigration barriers: the Ta antisite with a vacancy in Al3Ta", "crystal": {"formula": "Al3Ta", "structure": "D022", "space group": "I4/mmm (139)", "r²SCAN conventional cell's edges in Å, and its angles": [3.835, 3.835, 8.504, 90.0, 90.0, 90.0]}, "method": "Plane-wave PAW DFT in our DFT code, in a periodic cell of 108 sites, at the perfect crystal's lattice at 0 K, with no spin–orbit coupling or zero-point energy. The learned potential PET-MAD proposed the starting structures, and gives none of the values. Structures and vibrations are r²SCAN's, without spin, with 0.25 eV of Gaussian smearing and k-points about 0.25 Å⁻¹ apart. Energies are single points on an interpolated mesh that is three times as fine, extrapolated from 0.15 eV of smearing to none, each with a search for lower electronic and magnetic states at 0.39 Å⁻¹. PBEsol and RPBE take those structures, scaled to their own volumes of the crystal. The smooth cutoff's middle is 360 eV in r²SCAN and 360 eV in the others. Each energy is corrected to zero pressure, by r²SCAN's stress and bulk modulus. The vibrations of the saddle of hop 2 were run separately, in 4 minutes on an H100, and aren't among its listed runs.", "lab_check": "This method missed its lab check. The main method differed from the measured values of 12 energies of vacancies' formation and migration by 12% on average; 5 elements' activation energies of self-diffusion by 3% on average; 5 elements' diffusion coefficients at high temperatures by a factor of 6.9 on average (all too low); 7 tracers' activation energies in compounds by 27% on average (5 too high); and 4 tracers' diffusion coefficients in compounds by a factor of 110 on average (all too low). Those are in Al, Co, Cu, Mo, MoSi2, Ni2Si, Ni3Al, NiAl, TiAl and W, and we found no firm value for Ru, Rh or Ir. Only the compounds' tracers were outside our limits. Compounds were taken as exactly stoichiometric, though a slight excess of one element can move their energies by more than these misses.", "our_tests": "In r²SCAN, in five or six crystals of high symmetry, cells of over twice the size moved 24 single defects' formation energies by 2% on average (0.13 eV at most), and 10 vacancies' barriers by 2% (0.08 eV). One of those cells' 9 searches for an interstitial missed its lowest form, by 0.2 eV. Denser k-points moved such energies by under 1% on average, and prefactors by up to threefold. A second search, on another potential, repeated 20 of 20 defects' barriers, and VASP's single points differed on 13 by under 1% on average (0.04 eV at most). A search can still miss a lower form or route. ", "about": "As this defect travels it carries 2 Al atoms the other way and 1 Ta atom with it. A migration barrier is the highest saddle of the lowest route found on which the defect advances without end, over the lowest form that has the same atoms, which needn't lie on that route. How much it carries depends on its number too, so the activation energy adds its formation energy, with atoms taken from or given to the bulk. That is an effective energy at 300 °C, with the chemical potentials that the bulk's single defects set at the exact composition. Rates are from classical harmonic transition-state theory, with the forms in equilibrium with each other, and are poor for barriers under about 0.15 eV. All methods use r²SCAN's vibrations of all the free atoms, in which any mode under 1.0 THz counts as that, but for a saddle's unstable one. Diffusion is that of a walk on the listed hops. A hop with no prefactor of its own takes that of r²SCAN's limiting one, and a form with no vibrations of its own takes the entropy of r²SCAN's lowest. The walk's count of parallel paths can be threefold off. The temperatures stand for a working chip, an accelerated test and the hottest step in making its wiring, at zero pressure. The current's force isn't calculated here. Lengths are in Å, volumes in Å³, charges in e and moments in μB. Bader charges are rough, and are left out where the program found their basins unstable.", "search": {"about": "The potential tried hops of near atoms of either element into an empty site, and of two in a chain where one alone fell back. The defect had to stay within about 5 Å across, with at most three further misplaced atoms or empty sites. It sought no saddle over 7 eV. r²SCAN screened the likely hops by single points, and refined the lowest routes by climbing-image elastic bands.", "on the potential": {"forms": 55, "elastic bands": 92}, "in r²SCAN": {"single points": 33, "relaxations": 6, "elastic bands": 6}}, "effective formation energy of its lowest form, eV": {"r²SCAN": 2.79, "PBEsol": 2.62, "RPBE": 2.24, "spread": "0.54 eV, or 21% of their mean size"}, "binding energy of form 1 against its parts far apart (Al vacancy and Ta on Al's site), in eV, positive if bound": {"r²SCAN": 0.3, "PBEsol": 0.27, "RPBE": 0.26}, "supercell": [[-11.5058, 0.0, 0.0], [0.0, 11.5058, 0.0], [5.7529, -5.7529, -12.7565]], "perfect crystal, in r²SCAN": {"Al": {"mean Bader charge": 0.44, "mean Bader volume": 12.77}, "Ta": {"mean Bader charge": -1.31, "mean Bader volume": 24.3}}, "forms, with energies over each method's lowest": [{"form": 1, "energy, eV": {"r²SCAN": 0.0, "PBEsol": 0.0, "RPBE": 0.0}, "in r²SCAN": {"parts": [{"part": "Al vacancy", "site's multiplicity and symmetry": "2, 4/mmm", "neighbours": {"Al": "2 at 2.75, 2 at 2.78, 4 at 2.83", "Ta": "4 at 2.76"}, "neighbours in the perfect cell": {"Ta": "4 at 2.71", "Al": "8 at 2.86"}, "neighbours' mean Bader charges": {"Al": 0.32, "Ta": -1.04}}, {"part": "Ta on Al's site", "site's multiplicity and symmetry": "2, 4/mmm", "neighbours": {"Ta": "2 at 2.76, 2 at 2.80", "Al": "2 at 2.82, 4 at 2.86, 2 at 2.88"}, "Bader charge": -0.08, "Bader volume": 18.6}], "the parts' distances from each other, from an antisite's lattice site": [3.84], "structure": {"elements, in order": "Al79Ta28", "positions": [[-1.8455, 7.6706, -6.2892], [-3.8291, -1.8898, -6.3444], [1.8754, 7.6706, -6.3082], [0.0144, -1.9176, -6.3271], [-7.7205, 7.6704, -4.253], [-5.7771, 7.6706, -6.3441], [-7.688, -1.9139, -6.3735], [-5.7549, 9.589, -0.0162], [-3.8293, 9.6153, -2.1599], [-5.7655, 0.0097, -2.1227], [-3.8373, 0.0186, -4.2512], [-1.9046, 0.0162, -6.3771], [-3.8376, 1.9173, -6.3778], [-1.9113, 9.5901, -0.0451], [0.0144, 9.5875, -2.1775], [-1.9047, 0.0163, -2.1272], [0.0207, -0.0033, -4.2517], [1.9174, 0.0068, -6.3833], [0.0109, 1.9174, -6.3883], [-9.5923, 9.5857, -0.0343], [-7.6877, 9.5914, -2.1309], [-9.5884, 0.0067, -2.121], [-7.6913, 0.0161, -4.2519], [-5.7654, 0.0097, -6.3815], [-7.677, 1.9176, -6.3901], [-1.9112, 5.7509, -8.461], [-0.0001, 5.7509, -10.6233], [-1.9195, -3.8353, -10.6081], [-5.7541, 1.9176, 0.0081], [-3.8376, 1.9179, -2.1264], [-5.7653, 3.8255, -2.1228], [-3.8369, 3.8167, -4.2528], [-1.9045, 3.8189, -6.3774], [-3.8289, 5.7253, -6.3444], [1.9135, 5.7551, -8.4701], [3.8343, 5.7516, -10.6287], [1.9175, -3.8355, -10.6217], [-1.9163, 1.9174, -0.0013], [0.0108, 1.9177, -2.116], [-1.9046, 3.8192, -2.1271], [0.0205, 3.8386, -4.2527], [1.9174, 3.8283, -6.3833], [0.0143, 5.753, -6.3271], [-5.7547, 5.7518, -8.487], [-3.8327, 5.7535, -10.6156], [-5.7503, -3.8355, -10.6131], [-9.5871, 1.9176, 0.0136], [-7.677, 1.9177, -2.1141], [-9.5887, 3.8285, -2.121], [-7.6914, 3.8193, -4.2518], [-5.7655, 3.8254, -6.3815], [-7.688, 5.7492, -6.3735], [-1.9111, -1.9155, -8.4605], [-0.0002, -1.9157, -10.6234], [-1.9185, -0.001, -10.6322], [-5.7548, 5.7518, -0.0172], [-3.8289, 5.7256, -2.16], [-5.7767, 7.6704, -2.1603], [1.9135, -1.92, -8.471], [3.8343, -1.9167, -10.6286], [1.9203, 0.0007, -10.6453], [-1.9113, 5.7508, -0.0435], [0.0143, 5.7533, -2.1774], [-1.8464, 7.6705, -2.2149], [-5.7548, -1.9166, -8.4879], [-3.8326, -1.9184, -10.6155], [-5.7532, -0.0019, -10.6375], [-9.5924, 5.7551, -0.0333], [-7.6879, 5.7494, -2.1309], [-9.63, 7.6704, -2.196], [-1.9162, 1.9175, -8.503], [0.0026, 1.9176, -10.6477], [-1.9188, 3.8361, -10.6322], [1.9188, 1.9177, -8.5181], [3.8335, 1.9178, -10.6528], [1.9205, 3.8346, -10.6453], [-5.754, 1.9176, -8.5121], [-3.8355, 1.9177, -10.6392], [-5.7531, 3.8371, -10.6376], [-3.8329, -3.8352, -8.4637], [-0.0061, -3.8353, -8.4764], [3.8376, -3.8354, -8.4957], [-5.7962, -1.8737, -4.2523], [-3.8365, -0.0014, -8.5029], [-1.8996, -1.8346, -4.2522], [0.0043, 0.006, -8.5191], [1.9377, -1.8809, -4.2521], [3.8333, 0.0039, -8.5216], [-7.6725, 0.0038, 0.0173], [-5.7588, 1.9177, -4.2521], [-3.8365, 3.8366, -8.5028], [-3.8367, -0.0015, -0.0014], [-1.9054, 1.9176, -4.2521], [0.0041, 3.8293, -8.5191], [0.0041, 0.0058, 0.0146], [1.9126, 1.9176, -4.2521], [3.8335, 3.8314, -8.5216], [-7.6724, 3.8313, 0.0172], [-5.7959, 5.7087, -4.2522], [-3.8366, 3.8366, -0.0014], [-1.8994, 5.6703, -4.2523], [0.004, 3.8292, 0.0147], [1.9375, 5.7161, -4.2522], [-7.6682, 7.6704, -0.0085], [-3.8329, 7.6705, -0.0404], [-0.0062, 7.6705, -0.0279], [-3.7958, 7.6705, -4.2525]]}}}, {"form": 2, "energy, eV": {"r²SCAN": 0.52, "PBEsol": 0.54, "RPBE": 0.49}, "in r²SCAN": {"parts": [{"part": "Al vacancy", "site's multiplicity and symmetry": "2, 4/mmm"}, {"part": "Ta on Al's site", "site's multiplicity and symmetry": "4, -4m2"}], "the parts' distances from each other, from an antisite's lattice site": [2.86]}}, {"form": 3, "energy, eV": {"r²SCAN": 0.69, "PBEsol": 0.61, "RPBE": 0.63}, "in r²SCAN": {"parts": [{"part": "Al vacancy", "site's multiplicity and symmetry": "4, -4m2"}, {"part": "Ta on Al's site", "site's multiplicity and symmetry": "2, 4/mmm"}], "the parts' distances from each other, from an antisite's lattice site": [2.86]}}, {"form": 4, "energy, eV": {"r²SCAN": 0.84, "PBEsol": 0.77, "RPBE": 0.75}, "in r²SCAN": {"parts": [{"part": "Al vacancy", "site's multiplicity and symmetry": "4, -4m2"}, {"part": "Ta on Al's site", "site's multiplicity and symmetry": "4, -4m2"}], "the parts' distances from each other, from an antisite's lattice site": [3.84]}}, {"form": 5, "energy, eV": {"r²SCAN": 0.91, "PBEsol": 0.88, "RPBE": 0.88}, "in r²SCAN": {"parts": [{"part": "Al vacancy", "site's multiplicity and symmetry": "4, -4m2"}, {"part": "Ta on Al's site", "site's multiplicity and symmetry": "4, -4m2"}], "the parts' distances from each other, from an antisite's lattice site": [2.71]}}], "hops, with energies likewise": [{"hop": 1, "from form": 3, "to form": 1, "moves": ["Al goes 2.58 Å along about ⟨201⟩, from Al's site to Al's site"], "saddle, eV": {"r²SCAN": 1.26, "PBEsol": 1.14, "RPBE": 1.1}}, {"hop": 2, "from form": 5, "to form": 5, "moves": ["Ta goes 2.0 Å along about ⟨1-10⟩, from Al's site to Al's site"], "saddle, eV": {"r²SCAN": 1.42, "PBEsol": 1.32, "RPBE": 1.32}, "r²SCAN Vineyard prefactor from form 1, THz": 11.0}, {"hop": 3, "from form": 3, "to form": 3, "moves": ["Al goes 2.52 Å along about ⟨110⟩, from Al's site to Al's site"], "saddle, eV": {"r²SCAN": 1.41, "PBEsol": 1.22, "RPBE": 1.22}}, {"hop": 4, "from form": 4, "to form": 5, "moves": ["Al goes 2.37 Å along about ⟨1-10⟩, from Al's site to Al's site"], "saddle, eV": {"r²SCAN": 1.54, "PBEsol": 1.4, "RPBE": 1.37}, "r²SCAN Vineyard prefactor from form 1, THz": 15.0}, {"hop": 5, "from form": 2, "to form": 4, "moves": ["Al goes 2.6 Å along about ⟨201⟩, from Al's site to Al's site"], "saddle, eV": {"r²SCAN": 1.61, "PBEsol": 1.49, "RPBE": 1.41}}, {"hop": 6, "from form": 2, "to form": 3, "moves": ["Ta goes 2.66 Å along about ⟨20-1⟩, from Al's site to Al's site"], "saddle, eV": {"r²SCAN": 1.89, "PBEsol": 1.77, "RPBE": 1.7}, "r²SCAN Vineyard prefactor from form 1, THz": 12.0}], "directions": {"in the basal plane": {"the hops in one period of r²SCAN's route, each in some orientation and sense": [4, 2, 4, 4, 2, 4], "limiting hop": {"r²SCAN": 4, "PBEsol": 4, "RPBE": 4}, "migration barrier, eV": {"r²SCAN": 1.54, "PBEsol": 1.4, "RPBE": 1.37, "spread": "0.18 eV, or 12% of their mean size"}, "form 1 isn't on this route, whose barrier from its own lowest form is, in eV": {"r²SCAN": 0.7, "PBEsol": 0.63, "RPBE": 0.62}, "activation energy, with its formation, eV": {"r²SCAN": 4.33, "PBEsol": 4.02, "RPBE": 3.61, "spread": "0.72 eV, or 18% of their mean size"}, "r²SCAN migration volume": 1.8, "rates": {"r²SCAN unstable mode, i THz": 3.9, "r²SCAN Vineyard prefactor from form 1, in the fixed cell, THz": 15.0, "prefactor with thermal expansion, as used, THz": 26.0, "log10 of the passages over one such saddle each way, per second, over the number of defects in the lowest form": {"100 °C": {"r²SCAN": -7.4, "PBEsol": -5.5, "RPBE": -5.0, "spread": 2.4}, "300 °C": {"r²SCAN": -0.1, "PBEsol": 1.1, "RPBE": 1.4, "spread": 1.5}, "400 °C": {"r²SCAN": 1.9, "PBEsol": 2.9, "RPBE": 3.2, "spread": 1.3}}}, "log10 of the defect's own diffusion coefficient at 300 °C, in cm²/s": {"r²SCAN": -16.0, "PBEsol": -14.8, "RPBE": -14.6}, "limiting saddle, in r²SCAN": {"moving atoms": [{"element": "Al", "off the straight line": 0.06, "neighbours": {"Ta": "1 at 2.61, 1 at 2.64, 1 at 2.91", "Al": "2 at 2.63, 2 at 2.87, 1 at 3.02"}, "Bader charge": 0.73, "Bader volume": 13.4}], "structure": {"elements, in order": "Al79Ta28", "positions": [[-3.8493, 7.6777, -4.311], [-3.8683, -1.8931, -6.3707], [0.0277, 7.6922, -4.1432], [0.9959, -2.8118, -6.3771], [-7.7236, 7.6672, -4.289], [-5.8011, 7.6756, -6.3593], [-7.7597, -1.9768, -6.3793], [-5.7536, 9.5851, 0.002], [-3.8577, 9.5699, -2.1167], [-5.7517, 0.0063, -2.1288], [-3.8512, 0.0039, -4.2793], [-1.822, -0.1328, -6.406], [-3.8131, 1.8876, -6.387], [-1.9178, 9.5892, 0.0106], [0.0164, 9.5899, -2.0923], [-1.9237, -0.004, -2.1266], [0.0033, -0.0337, -4.2956], [1.8519, -0.0783, -6.3892], [0.0071, 1.8836, -6.3902], [-9.5863, 9.5871, 0.0091], [-7.6649, 9.5925, -2.1059], [-9.5889, 0.0117, -2.1045], [-7.6673, 0.0115, -4.2692], [-5.7853, -0.0135, -6.3794], [-7.6963, 1.8982, -6.3807], [-1.9071, 5.7485, -8.422], [-0.014, 5.7277, -10.6483], [-1.92, -3.8418, -10.6696], [-5.7518, 1.9187, -0.0043], [-3.8348, 1.9198, -2.1413], [-5.7486, 3.8337, -2.1383], [-3.8313, 3.8388, -4.2948], [-1.8868, 3.8331, -6.3964], [-3.8235, 5.7749, -6.3722], [1.9312, 5.7722, -8.4581], [3.8404, 5.757, -10.6201], [1.9204, -3.8516, -10.651], [-1.9161, 1.9161, -0.0097], [-0.0018, 1.9106, -2.1327], [-1.9163, 3.8314, -2.1378], [0.0019, 3.8241, -4.2703], [1.9176, 3.8371, -6.3728], [0.1176, 5.8059, -6.3647], [-5.757, 5.7574, -8.4631], [-3.822, 5.7429, -10.6205], [-5.7579, -3.8357, -10.6201], [-9.5894, 1.9188, 0.0008], [-7.6696, 1.9192, -2.1294], [-9.5922, 3.8297, -2.1257], [-7.6749, 3.83, -4.2604], [-5.7762, 3.8543, -6.3754], [-7.7689, 5.8277, -6.3641], [-1.8883, -1.9079, -8.5359], [-0.0172, -1.904, -10.6654], [-1.9123, 0.0118, -10.6389], [-5.7554, 5.7558, -0.0163], [-3.8474, 5.7691, -2.1331], [-5.7683, 7.6683, -2.1294], [1.9252, -1.913, -8.6589], [3.8511, -1.9171, -10.6475], [1.9204, 0.0146, -10.6506], [-1.9152, 5.7556, -0.0023], [0.0167, 5.7549, -2.1054], [-1.9253, 7.6752, -2.0833], [-5.7592, -1.9121, -8.4868], [-3.8268, -1.9048, -10.6341], [-5.7545, 0.0011, -10.6229], [-9.5854, 5.7532, 0.0073], [-7.6775, 5.747, -2.127], [-9.5698, 7.6696, -2.0967], [-1.9101, 1.91, -8.4979], [0.0062, 1.9156, -10.6298], [-1.9167, 3.8303, -10.6216], [1.9236, 1.9169, -8.5051], [3.8386, 1.9203, -10.6237], [1.9252, 3.8412, -10.6244], [-5.7539, 1.9182, -8.4861], [-3.8364, 1.9188, -10.6191], [-5.7544, 3.8411, -10.6148], [-3.8094, -3.821, -8.458], [-0.0189, -3.861, -8.5763], [3.8406, -3.8244, -8.5286], [-5.7778, -1.9142, -4.2404], [-3.8414, 0.0022, -8.5164], [-1.951, -1.9324, -4.2154], [0.0208, 0.0135, -8.5511], [1.9545, -1.8736, -4.1401], [3.8335, -0.0037, -8.5101], [-7.6704, 0.0003, 0.003], [-5.7528, 1.92, -4.2588], [-3.8336, 3.836, -8.5003], [-3.8346, 0.0001, -0.0061], [-1.9126, 1.9031, -4.2619], [0.0173, 3.8319, -8.5113], [-0.0014, 0.0045, 0.0161], [1.9084, 1.9054, -4.2519], [3.8336, 3.8387, -8.5006], [-7.6718, 3.8354, -0.01], [-5.7626, 5.7549, -4.2445], [-3.8288, 3.8377, -0.0225], [-1.9006, 5.7908, -4.2937], [-0.0024, 3.833, 0.001], [1.9159, 5.7131, -4.1897], [-7.6686, 7.6708, 0.0124], [-3.8361, 7.6701, 0.0025], [0.0009, 7.6689, 0.0255], [-1.7722, 7.8053, -6.3712]]}}}, "along c": {"the hops in one period of r²SCAN's route, each in some orientation and sense": [6, 1, 1, 3, 6, 5, 4, 4, 5], "limiting hop": {"r²SCAN": 6, "PBEsol": 6, "RPBE": 6}, "migration barrier, eV": {"r²SCAN": 1.89, "PBEsol": 1.77, "RPBE": 1.7, "spread": "0.19 eV, or 10% of their mean size"}, "activation energy, with its formation, eV": {"r²SCAN": 4.68, "PBEsol": 4.39, "RPBE": 3.94, "spread": "0.73 eV, or 17% of their mean size"}, "r²SCAN migration volume": 1.6, "rates": {"r²SCAN unstable mode, i THz": 2.4, "r²SCAN Vineyard prefactor from form 1, in the fixed cell, THz": 12.0, "prefactor with thermal expansion, as used, THz": 20.0, "log10 of the passages over one such saddle each way, per second, over the number of defects in the lowest form": {"100 °C": {"r²SCAN": -12.2, "PBEsol": -10.6, "RPBE": -9.7, "spread": 2.5}, "300 °C": {"r²SCAN": -3.3, "PBEsol": -2.3, "RPBE": -1.7, "spread": 1.6}, "400 °C": {"r²SCAN": -0.8, "PBEsol": 0.0, "RPBE": 0.6, "spread": 1.4}}}, "log10 of the defect's own diffusion coefficient at 300 °C, in cm²/s": {"r²SCAN": -18.3, "PBEsol": -17.3, "RPBE": -16.7}, "limiting saddle, in r²SCAN": {"moving atoms": [{"element": "Ta", "off the straight line": 0.04, "neighbours": {"Al": "2 at 2.58, 1 at 2.87, 1 at 3.02, 1 at 3.09", "Ta": "2 at 2.62"}}], "structure": {"elements, in order": "Al79Ta28", "positions": [[-3.8413, -1.7526, -6.4253], [-0.1872, 7.6706, -4.3713], [1.8798, 7.6705, -6.3707], [-0.0802, -1.964, -6.3695], [-7.6509, 7.6706, -4.26], [-5.7025, 7.6706, -6.3475], [-7.6592, -1.9353, -6.3707], [-5.742, 9.5843, -0.0238], [-3.8171, 9.5873, -2.1781], [-5.7514, -0.0064, -2.1249], [-3.8612, 0.0548, -4.2377], [-1.8797, 0.0601, -6.3871], [-3.8452, 1.9177, -6.3865], [-1.9185, 9.5906, -0.0429], [-0.0001, 9.5893, -2.1317], [-1.9166, 0.047, -2.0917], [0.0503, 0.0518, -4.2421], [1.9074, -0.0358, -6.3805], [0.0445, 1.9177, -6.3918], [-9.5834, 9.5841, -0.0106], [-7.657, 9.5648, -2.139], [-9.5688, -0.0078, -2.1194], [-7.6638, -0.0298, -4.2555], [-5.7862, 0.0231, -6.3827], [-7.7007, 1.9177, -6.3858], [-1.9166, 5.7853, -8.4209], [-0.0025, 5.7577, -10.6203], [-1.9171, -3.8352, -10.5953], [-5.7588, 1.9177, 0.0177], [-3.8525, 1.9176, -2.1038], [-5.7514, 3.8417, -2.1249], [-3.8612, 3.7806, -4.2376], [-1.8797, 3.7752, -6.3871], [-3.8413, 5.5879, -6.4253], [1.9213, 5.7546, -8.4913], [3.8358, 5.7534, -10.6258], [1.9143, -3.8352, -10.6192], [-1.915, 1.9176, 0.0229], [0.0307, 1.9177, -2.1075], [-1.9166, 3.7883, -2.0917], [0.0503, 3.7835, -4.2421], [1.9073, 3.8711, -6.3805], [-0.0803, 5.7993, -6.3695], [-5.7534, 5.7439, -8.5082], [-3.8251, 5.7533, -10.6178], [-5.7397, -3.8352, -10.6115], [-9.5722, 1.9177, 0.0174], [-7.6634, 1.9177, -2.1185], [-9.5688, 3.8431, -2.1194], [-7.6638, 3.8652, -4.2554], [-5.7862, 3.8123, -6.3827], [-7.6592, 5.7706, -6.3707], [-1.9166, -1.95, -8.4207], [-0.0025, -1.9224, -10.6203], [-1.9082, -0.0065, -10.633], [-5.742, 5.7568, -0.0239], [-3.8171, 5.7538, -2.1781], [-5.6867, 7.6706, -2.1864], [1.9213, -1.9193, -8.4912], [3.8358, -1.918, -10.6258], [1.9204, -0.003, -10.6386], [-1.9185, 5.7505, -0.043], [-0.0001, 5.7518, -2.1317], [-1.9483, 7.6706, -2.2228], [-5.7534, -1.9086, -8.5082], [-3.8251, -1.9179, -10.6177], [-5.756, 0.001, -10.6431], [-9.5834, 5.757, -0.0106], [-7.657, 5.7763, -2.139], [-9.6048, 7.6706, -2.1467], [-1.9019, 1.9177, -8.5173], [0.0052, 1.9177, -10.6437], [-1.9083, 3.8418, -10.633], [1.9197, 1.9177, -8.5164], [3.8331, 1.9176, -10.6507], [1.9204, 3.8384, -10.6386], [-5.7608, 1.9177, -8.5178], [-3.8265, 1.9176, -10.6462], [-5.756, 3.8343, -10.6431], [-3.8479, -3.8352, -8.4454], [0.0262, -3.8352, -8.5251], [3.8448, -3.8352, -8.4929], [-5.7108, -1.9192, -4.2704], [-3.8321, 0.0172, -8.5219], [-1.884, -1.6966, -4.2083], [0.0071, 0.0017, -8.5154], [1.8946, -1.9347, -4.2496], [3.8319, 0.0022, -8.5122], [-7.6653, -0.006, 0.0024], [-5.7779, 1.9177, -4.2512], [-3.8321, 3.8182, -8.5219], [-3.8384, 0.006, 0.0121], [-1.9077, 1.9177, -4.246], [0.0071, 3.8336, -8.5154], [0.0107, 0.0049, 0.014], [1.9594, 1.9177, -4.248], [3.8319, 3.8331, -8.5122], [-7.6653, 3.8413, 0.0025], [-5.7108, 5.7545, -4.2704], [-3.8384, 3.8293, 0.0121], [-1.884, 5.532, -4.2083], [0.0107, 3.8304, 0.014], [1.8946, 5.77, -4.2496], [-7.6592, 7.6705, -0.0107], [-3.8237, 7.6705, -0.0288], [-0.0011, 7.6706, -0.0092], [-3.1255, 7.6706, -5.0751]]}}}}, "for reference, copper's vacancy, calculated alike": {"migration barrier, eV": {"r²SCAN": 0.81, "PBEsol": 0.82, "RPBE": 0.69}, "activation energy, with its formation, eV": {"r²SCAN": 1.96, "PBEsol": 2.07, "RPBE": 1.68}}, "run_times": ["r²SCAN relaxation of the crystal, and its stresses in each functional, in our DFT code (4 atoms): 84 s on 16 vCPUs (AMD EPYC).", "r²SCAN relaxation in our DFT code, 7 runs (107 to 108 atoms): 21 to 62 s each on 16 vCPUs (AMD EPYC).", "r²SCAN single point, with a search for lower electronic states, in our DFT code (108 atoms): 324 s on 16 vCPUs (AMD EPYC).", "PBEsol single point, with a search for lower electronic states, in our DFT code (108 atoms): 162 s on 16 vCPUs (AMD EPYC).", "RPBE single point, with a search for lower electronic states, in our DFT code (108 atoms): 166 s on 16 vCPUs (AMD EPYC).", "r²SCAN vibrations in our DFT code, 5 runs (107 to 108 atoms): 13 to 569 s each on one H200.", "search for forms and paths on a learned potential (107 atoms): 603 s on 16 vCPUs (Intel Xeon).", "r²SCAN single points on proposed structures in our DFT code, 6 runs (107 atoms): 104 to 212 s each on 16 vCPUs (AMD EPYC).", "r²SCAN climbing-image elastic band in our DFT code, 6 runs (107 atoms): 17 to 22 s each on one H200.", "r²SCAN single point, with a search for lower electronic states, in our DFT code, 11 runs (107 atoms): 17 to 29 s each on one H200.", "PBEsol single point, with a search for lower electronic states, in our DFT code, 11 runs (107 atoms): 12 to 14 s each on one H200.", "RPBE single point, with a search for lower electronic states, in our DFT code, 11 runs (107 atoms): 12 to 21 s each on one H200."]}